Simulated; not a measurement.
{"title": "He dissolved in TaSi₂, between its sites and at its vacancies", "series": ["He in silicides, at vacancies", "He in silicides, between the sites", "Light impurities in TaSi₂, at Si vacancies", "Light impurities in TaSi₂, at Ta vacancies", "Light impurities in TaSi₂, between the sites"], "method": "Plane-wave PAW DFT in VASP 6.6.1, in a neutral periodic cell of the ideal crystal, of fixed size, with no spin–orbit coupling. The supercells have no spin, though PBEsol tested the guest's main structures for a moment. The learned potentials PET-MAD-S 1.6 and PET-OMAD-S 1.0 proposed structures and shaped the optimiser's steps, and give none of the values. r²SCAN relaxed them with quicker settings: a coarse 2×2×2 k-mesh, a smearing of 0.2 eV, a cutoff of 400 eV, and softer PAW datasets, some with fewer semicore shells. Those also gave the guest's force constants, by central differences with the host held still. Its final energies are single points at 500 eV, with the recommended or harder datasets, on a 5×4×4 mesh in the coarse mesh's density (Harris's energy), extrapolated from a smearing of 0.1 eV to none. For those each structure was given any symmetry that it had within 0.1 Å, and stretched to those datasets' lattice, which was relaxed at 800 eV. r²SCAN+rVV10, PBEsol and RPBE gave single points at those structures on the coarse mesh, stretched to each one's own lattice (for r²SCAN+rVV10 only to first order, by the pressure), and take r²SCAN's correction for the mesh and its force constants. Each relaxed its own gases and elements.", "search": "Each potential relaxed the guest from starts all over the crystal and within 2.8 Å of each vacancy, and shook the lowest forms. Forms with a neighbour of another element in the vacancy, and the guest at that neighbour's site, were also sought. r²SCAN screened the unlike low ones by single points, and relaxed the likeliest. A lower form can be missed, and the guest meets no other defect or guest. Twenty random cases were searched again, harder and from another seed but with the same potentials. They gave no lower interstitial, and one trap that was 0.04 eV lower. ", "definitions": "A solution energy is that of putting one guest atom in the crystal, in the lowest form found, and is positive where that costs energy. It's static unless it has the zero-point energies, of the guest and the gas alone. At a vacancy the guest may take the empty site or lie beside it, and the removed atom joins its own pure element (diamond-cubic Si; body-centred cubic Ta), so those energies are lower in a crystal that is poor in that element, and the sites are not for one equilibrium. A binding energy is that gained when an interstitial guest meets a vacancy that is already there. A solubility is the guests per host atom in equilibrium with 1 bar of each named gas, for an ideal gas and guests that don't meet. Above about −2 it only says how far the guest's activity must fall for the solution to be dilute, and any compound that the guest forms with the host would cap it. Values at a temperature count the guest's own harmonic vibrations and its equivalent places, but not the host's vibrations, expansion, melting or changes of phase, which can be worth a decade or two. A relaxation volume is the defect's swelling of the crystal at a fixed shape: the rise in the cell's pressure times its volume, over the bulk modulus for an even scaling of the perfect crystal. A free crystal's can differ much where the crystal is anisotropic or its atoms shift under pressure, and a small one even in sign. The strain energy is roughly what the even swelling would release, and hasn't been taken off.", "known_errors": "We found no sound measurement for this sort of guest and host, so these values are unchecked. In tests, a still finer mesh moved solution and binding energies by up to 0.07 eV (6%) in eight cases, harder datasets at 600 eV by up to 0.04 eV (1%) in six, and a self-consistent density moved five solution energies by up to 0.03 eV (1%). Seventeen metals' vacancies were within 3% of a second program's. The fine mesh's own correction can be 0.6 eV (20 to 60%), so the other methods, which borrow it, aren't wholly independent. The cell's size wasn't tested. Relaxation volumes come from the coarse mesh, and were up to 12% off for five interstitials, and probably about 20% for copper's vacancy, though one doubtful test gave 50%.", "host": {"name": "TaSi₂", "structure": "CrSi₂ type", "space_group": "P6_222 (180)", "r²SCAN lattice constants, Å": [4.782, 4.781, 6.559], "r²SCAN bulk modulus, under a uniform stretch with no relaxation, GPa": 198, "supercell": "162 sites, about 13 Å or more from their images", "formation energy, eV per atom": {"r²SCAN": -0.45, "r²SCAN+rVV10": -0.48, "PBEsol": -0.58, "RPBE": -0.45}, "r²SCAN mean Bader charges, e": {"Ta": 0.93, "Si": -0.47}}, "forms": {"as an interstitial": {"solution energy, eV": {"from He gas": {"static": {"r²SCAN": 4.86, "r²SCAN+rVV10": 4.84, "PBEsol": 4.53, "RPBE": 4.74}, "with zero-point energies": {"r²SCAN": 4.99, "r²SCAN+rVV10": 4.97, "PBEsol": 4.66, "RPBE": 4.87}}}, "agreement": "r²SCAN, r²SCAN+rVV10, PBEsol and RPBE put the static solution energy from He gas from 4.53 to 4.86 eV, a spread of 7% of r²SCAN's value.", "log₁₀ of the solubility in this form": {"under He": {"100 °C": {"r²SCAN": -73.5, "r²SCAN+rVV10": -73.2, "PBEsol": -69.0, "RPBE": -71.8}, "400 °C": {"r²SCAN": -43.8, "r²SCAN+rVV10": -43.7, "PBEsol": -41.4, "RPBE": -42.9}, "800 °C": {"r²SCAN": -30.1, "r²SCAN+rVV10": -30.0, "PBEsol": -28.6, "RPBE": -29.5}}}, "r²SCAN's lowest form": {"form": "The guest lies 1.79 Å from the nearest site, which is one of Si.", "guest's nearest atoms' distances, Å": {"Si": [1.97, 1.98, 1.98, 1.98]}, "guest's Bader charge, e": -0.22, "guest's Bader volume, Å³": 3.7, "quanta of the guest's vibrations, meV": [67, 81, 111], "relaxation volume, Å³": 7.1, "strain energy of the fixed cell, eV": 0.01, "atoms around the guest (x y z from it, Å)": "Si 0.08 -1.58 1.18; Si 1.33 -0.86 -1.18; Si -1.33 0.86 -1.18; Si -0.08 1.58 1.18; Ta -1.19 -2.10 -1.10; Ta -2.41 0.01 1.10; Ta 2.41 -0.01 1.10; Ta 1.19 2.10 -1.10; Ta 0.00 0.00 -3.25; Ta 0.00 0.00 3.25"}}, "at the Si vacancy": {"lone vacancy's formation energy, eV": {"r²SCAN": 1.94, "r²SCAN+rVV10": 2.07, "PBEsol": 2.31, "RPBE": 1.82}, "solution energy, with the making of the vacancy, eV": {"from He gas": {"static": {"r²SCAN": 3.78, "r²SCAN+rVV10": 3.87, "PBEsol": 4.03, "RPBE": 3.72}, "with zero-point energies": {"r²SCAN": 3.86, "r²SCAN+rVV10": 3.96, "PBEsol": 4.11, "RPBE": 3.8}}}, "binding energy, eV": {"static": {"r²SCAN": 3.03, "r²SCAN+rVV10": 3.04, "PBEsol": 2.81, "RPBE": 2.84}, "with zero-point energies": {"r²SCAN": 3.07, "r²SCAN+rVV10": 3.09, "PBEsol": 2.86, "RPBE": 2.88}}, "agreement": "r²SCAN, r²SCAN+rVV10, PBEsol and RPBE put the static binding energy from 2.81 to 3.04 eV, a spread of 8% of r²SCAN's value.", "log₁₀ of the vacancies per host atom that would trap half of the guests": {"100 °C": {"r²SCAN": -42.1, "r²SCAN+rVV10": -42.3, "PBEsol": -39.2, "RPBE": -39.6}, "400 °C": {"r²SCAN": -23.8, "r²SCAN+rVV10": -23.9, "PBEsol": -22.2, "RPBE": -22.3}, "800 °C": {"r²SCAN": -15.3, "r²SCAN+rVV10": -15.3, "PBEsol": -14.3, "RPBE": -14.4}}, "in r²SCAN": {"form": "The guest is on a site of Si, 0.12 Å from its centre.", "guest's nearest atoms' distances, Å": {"Si": [2.56, 2.56, 2.67, 2.67, 2.7, 3.15, 3.15, 3.17, 3.17], "Ta": [2.65, 2.65, 2.83, 2.85, 2.85]}, "guest's Bader charge, e": -0.12, "guest's Bader volume, Å³": 5.2, "quanta of the guest's vibrations, meV": [49, 54, 64], "relaxation volume, Å³": 2.6, "strain energy of the fixed cell, eV": 0.0, "atoms around the guest (x y z from it, Å)": "Si -1.22 0.60 2.16; Si -0.09 -1.36 -2.16; Ta 1.17 -0.74 2.26; Ta -0.05 1.38 -2.26; Si 0.01 2.67 0.00; Si 2.32 -1.32 0.00; Si -2.34 -1.35 0.00; Ta 2.45 1.41 0.00; Ta -2.49 1.39 0.01; Ta -0.04 -2.85 -0.01; Si -2.31 -0.06 -2.13; Si -1.21 -1.98 2.13; Si 2.32 -0.04 -2.15; Si 1.13 2.03 2.15"}}, "at the Ta vacancy": {"lone vacancy's formation energy, eV": {"r²SCAN": 3.37, "r²SCAN+rVV10": 3.46, "PBEsol": 3.29, "RPBE": 3.0}, "solution energy, with the making of the vacancy, eV": {"from He gas": {"static": {"r²SCAN": 4.54, "r²SCAN+rVV10": 4.58, "PBEsol": 4.29, "RPBE": 4.27}, "with zero-point energies": {"r²SCAN": 4.64, "r²SCAN+rVV10": 4.68, "PBEsol": 4.39, "RPBE": 4.37}}}, "binding energy, eV": {"static": {"r²SCAN": 3.69, "r²SCAN+rVV10": 3.72, "PBEsol": 3.52, "RPBE": 3.47}, "with zero-point energies": {"r²SCAN": 3.72, "r²SCAN+rVV10": 3.75, "PBEsol": 3.55, "RPBE": 3.5}}, "agreement": "r²SCAN, r²SCAN+rVV10, PBEsol and RPBE put the static binding energy from 3.47 to 3.72 eV, a spread of 7% of r²SCAN's value.", "log₁₀ of the vacancies per host atom that would trap half of the guests": {"100 °C": {"r²SCAN": -50.8, "r²SCAN+rVV10": -51.2, "PBEsol": -48.5, "RPBE": -47.8}, "400 °C": {"r²SCAN": -28.5, "r²SCAN+rVV10": -28.7, "PBEsol": -27.2, "RPBE": -26.8}, "800 °C": {"r²SCAN": -18.1, "r²SCAN+rVV10": -18.3, "PBEsol": -17.3, "RPBE": -17.1}}, "in r²SCAN": {"form": "The guest is on a site of Ta, 0.0 Å from its centre.", "guest's nearest atoms' distances, Å": {"Si": [2.5, 2.5, 2.5, 2.5, 2.66, 2.66, 2.66, 2.66, 2.81, 2.81]}, "guest's Bader charge, e": -0.1, "guest's Bader volume, Å³": 5.1, "quanta of the guest's vibrations, meV": [57, 71, 72], "relaxation volume, Å³": -1.4, "strain energy of the fixed cell, eV": 0.0, "atoms around the guest (x y z from it, Å)": "Si -1.12 0.64 -2.14; Si 1.12 0.64 2.14; Si -1.12 -0.64 2.14; Si 1.12 -0.64 -2.14; Si -2.34 1.26 0.01; Si 2.34 1.26 -0.01; Si 2.34 -1.26 0.01; Si -2.34 -1.26 -0.01; Si 0.00 2.81 0.00; Si 0.00 -2.81 0.00; Ta -1.20 2.08 2.21; Ta 1.20 2.08 -2.21; Ta -1.20 -2.08 -2.21; Ta 1.20 -2.08 2.21"}}}, "run_times": ["a perfect crystal, relaxed in r²SCAN in VASP, 4 runs (1 to 9 atoms): 60 to 698 s each on 32 vCPUs (AMD EPYC, Intel Xeon).", "a perfect crystal, relaxed in PBEsol in VASP, 3 runs (1 to 9 atoms): 35 to 310 s each on 32 vCPUs (AMD EPYC, Intel Xeon).", "a perfect crystal, relaxed in RPBE in VASP, 3 runs (1 to 9 atoms): 33 to 345 s each on 32 vCPUs (AMD EPYC, Intel Xeon).", "a perfect crystal, relaxed in r²SCAN+rVV10 in VASP, 3 runs (1 to 9 atoms): 73 to 308 s each on 32 vCPUs (AMD EPYC, Intel Xeon).", "a reference gas, relaxed in r²SCAN in VASP, with its vibrations (1 atoms): 48 s on 16 vCPUs (AMD EPYC).", "a reference gas, relaxed in PBEsol in VASP, with its vibrations (1 atoms): 33 s on 16 vCPUs (AMD EPYC).", "a reference gas, relaxed in RPBE in VASP, with its vibrations (1 atoms): 43 s on 16 vCPUs (AMD EPYC).", "a reference gas, relaxed in r²SCAN+rVV10 in VASP, with its vibrations (1 atoms): 65 s on 16 vCPUs (AMD EPYC).", "single points in r²SCAN and r²SCAN+rVV10 in VASP, with Bader charges by critic2, and r²SCAN's levels on the fine mesh, 10 runs (161 to 163 atoms): 3,279 to 8,983 s each on 32 vCPUs (AMD EPYC, Intel Xeon).", "a PBEsol single point in VASP, on the coarse mesh, 10 runs (161 to 163 atoms): 784 to 1,474 s each on 16 vCPUs (AMD EPYC, Intel Xeon).", "a RPBE single point in VASP, on the coarse mesh, 10 runs (161 to 163 atoms): 859 to 1,551 s each on 16 vCPUs (AMD EPYC, Intel Xeon).", "a search for forms and paths with the learned potential PET-MAD-S 1.6, which only proposes structures (163 atoms): 2,874 s on 8 vCPUs (AMD EPYC).", "a search for forms and paths with the learned potential PET-OMAD-S 1.0, which only proposes structures (163 atoms): 542 s on 8 vCPUs (Intel Xeon).", "the choice of the next runs, with any further paths from the learned potential PET-MAD-S 1.6, 17 runs: 2 to 392 s each on 4 vCPUs (AMD EPYC, Intel Xeon).", "a r²SCAN single point in VASP, to screen a proposed structure, 80 runs (161 to 163 atoms): 647 to 2,203 s each on 16 vCPUs (AMD EPYC, Intel Xeon).", "a r²SCAN relaxation in VASP, with the guest's force constants, 4 runs (162 to 163 atoms): 3,243 to 4,808 s each on 32 vCPUs (AMD EPYC, Intel Xeon).", "a r²SCAN search for a saddle in VASP, with the guest's force constants and a descent to its ends, 10 runs (163 atoms): 2,183 to 6,181 s each on 32 vCPUs (AMD EPYC, Intel Xeon).", "a r²SCAN search for a saddle in VASP, from an elastic band, with the guest's force constants and a descent to its ends, 6 runs (163 atoms): 6,474 to 28,874 s each on 32 vCPUs (AMD EPYC).", "PBEsol single points in VASP, with and without spin, 4 runs (162 to 163 atoms): 1,934 to 3,997 s each on 16 vCPUs (AMD EPYC, Intel Xeon).", "a search for single sites' forms with the learned potential PET-MAD-S 1.6, which only proposes structures, 2 runs (161 atoms): 593 to 690 s each on 4 vCPUs (AMD EPYC).", "a search for single sites' forms with the learned potential PET-OMat-S 1.0, which only proposes structures, 2 runs (161 atoms): 375 to 450 s each on 4 vCPUs (AMD EPYC).", "a r²SCAN relaxation in VASP, 2 runs (161 atoms): 1,169 to 3,046 s each on 32 vCPUs (AMD EPYC).", "a search for the guest's forms at a vacancy with the learned potential PET-MAD-S 1.6, which only proposes structures, 4 runs (162 atoms): 253 to 611 s each on 8 vCPUs (AMD EPYC).", "a search for the guest's forms at a vacancy with the learned potential PET-OMAD-S 1.0, which only proposes structures, 2 runs (162 atoms): 186 to 202 s each on 8 vCPUs (AMD EPYC)."]}